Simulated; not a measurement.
{"formula": "La2IrAl8", "space_group": "P4/mmm", "property": "plasma frequency and Fermi velocity", "method": {"name": "r²SCAN", "program": "The DFT code and BoltzTraP2 26.3.1", "known_error": "In our tests on 28 metals, its plasma frequencies missed the measured ones by 13% in the median and were mostly too high, most of all in the magnets Fe and FeSn, at 1.7 and 2.6 times the measured."}, "notes": ["BoltzTraP2 interpolated the bands from 594 irreducible k-points. The sums over the Fermi surface are at 300 K, without spin–orbit coupling. The plasma frequency is Drude's, unscreened. All electrons are taken to have one mean free path λ, which isn't calculated. Correlations that make electrons heavier are left out."], "values": {"plasma_frequency_eV": 4.6, "rms_fermi_velocity_1e5_m_per_s": 7.45, "resistivity_times_mean_free_path_1e-16_ohm_m2": 18.1, "lowest_plasma_frequency_eV": 3.09, "highest_plasma_frequency_eV": 5.19, "resistivity_times_mean_free_path_along_best_axis_1e-16_ohm_m2": 14.6, "resistivity_times_mean_free_path_along_worst_axis_1e-16_ohm_m2": 35.6}, "structure": {"cell": {"a": 4.386, "c": 11.588}, "sites": [["La", "2g", 0, 0, 0.3053], ["Ir", "1a", 0, 0, 0], ["Al", "2e", 0, 0.5, 0.5], ["Al", "2h", 0.5, 0.5, 0.2987], ["Al", "4i", 0, 0.5, 0.1145]], "relaxed_in": "r²SCAN", "starting_structure": "a guess, made by putting other elements into another crystal's structure, and relaxing or resizing it with learned potentials"}, "ground_state": {"method": "r²SCAN", "program": "dft", "energy_above_hull_meV_per_atom": 115, "magnetic_order": "none"}, "notes_on_the_results": {"notes": ["The plasma frequency is 5.19 eV in the ab plane and 3.09 along c, with a root mean square of 4.60. On their own k-mesh, these sums have 0.30 states per eV and atom at the Fermi level.", "The resistivity times λ is 14.6 × 10⁻¹⁶ Ω m² in the ab plane and 35.6 along c, with a harmonic mean of 18.1."]}, "run_times": {"this_property": ["r²SCAN single point with band energies (11 atoms, 196 k-points, bands at 45 k-points): 19 s on 4 vCPUs (Intel Xeon).", "r²SCAN single point with band energies, 6 runs (11 atoms, 196 k-points): from 6 s (bands at 105 k-points) to 17 s (bands at 594 k-points) on 16 vCPUs, summing to 69 s.", "BoltzTraP2, band interpolation and Boltzmann transport, 4 runs (11 atoms, 6 bands): from 4 s (45 irreducible k-points) to 7 s (594 irreducible k-points) on 4 vCPUs (Intel Xeon), summing to 23 s.", "Together these used 21 vCPU-minutes."]}}